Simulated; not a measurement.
{"formula": "BaPt3In4", "space_group": "P4/mmm", "property": "plasma frequency and Fermi velocity", "method": {"name": "r²SCAN", "program": "The DFT code and BoltzTraP2 26.3.1", "known_error": "In our tests on 28 metals, its plasma frequencies missed the measured ones by 13% in the median and were mostly too high, most of all in the magnets Fe and FeSn, at 1.7 and 2.6 times the measured."}, "notes": ["BoltzTraP2 interpolated the bands from 264 irreducible k-points. The sums over the Fermi surface are at 300 K, without spin–orbit coupling. The plasma frequency is Drude's, unscreened. All electrons are taken to have one mean free path λ, which isn't calculated. Correlations that make electrons heavier are left out."], "values": {"plasma_frequency_eV": 4.95, "rms_fermi_velocity_1e5_m_per_s": 6.68, "resistivity_times_mean_free_path_1e-16_ohm_m2": 14.1, "lowest_plasma_frequency_eV": 4.08, "highest_plasma_frequency_eV": 5.33, "resistivity_times_mean_free_path_along_best_axis_1e-16_ohm_m2": 11.9, "resistivity_times_mean_free_path_along_worst_axis_1e-16_ohm_m2": 22.0}, "structure": {"cell": {"a": 4.565, "c": 8.985}, "sites": [["Ba", "1a", 0, 0, 0], ["Pt", "1b", 0, 0, 0.5], ["Pt", "2h", 0.5, 0.5, 0.1513], ["In", "4i", 0, 0.5, 0.3242]], "relaxed_in": "r²SCAN", "starting_structure": "a guess, made by putting other elements into another crystal's structure, and relaxing or resizing it with learned potentials"}, "ground_state": {"method": "r²SCAN", "program": "dft", "energy_above_hull_meV_per_atom": 21, "magnetic_order": "none"}, "notes_on_the_results": {"notes": ["The plasma frequency is 5.33 eV in the ab plane and 4.08 along c, with a root mean square of 4.95. On their own k-mesh, these sums have 0.49 states per eV and atom at the Fermi level.", "The resistivity times λ is 11.9 × 10⁻¹⁶ Ω m² in the ab plane and 22.0 along c, with a harmonic mean of 14.1."]}, "run_times": {"this_property": ["r²SCAN single point with band energies, 2 runs (8 atoms, 216 k-points): 23 s (bands at 50 k-points) and 30 s (bands at 108 k-points) on 4 vCPUs (AMD EPYC).", "r²SCAN single point with band energies, 3 runs (8 atoms, 216 k-points): from 10 s (bands at 264 k-points) to 18 s (bands at 320 k-points) on 16 vCPUs (AMD EPYC), summing to 46 s.", "BoltzTraP2, band interpolation and Boltzmann transport, 3 runs (8 atoms, 7 bands): from 8 s (50 irreducible k-points) to 11 s (264 irreducible k-points) on 4 vCPUs (Intel Xeon), summing to 28 s.", "Together these used 18 vCPU-minutes."]}}